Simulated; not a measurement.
{"material": "Pm-3m HoTl(100) on P6₃/m Si₃N₄(10-10)", "family": "metals on semiconductors and insulators", "design": {"substrate": "Si3N4", "film": "HoTl", "fit": 1}, "method": "One abrupt interface between two stoichiometric slabs in vacuum, at 0 K, with the film strained to the substrate. Indices are on the axes of each space group's standard setting. Each crystal was relaxed beforehand in r²SCAN+rVV10 in VASP. The learned potential PET-MAD ranked its faces and endings, and with D3 chose the arrangement, and but for magnetic metals and some other magnets set the film's thinning and inner displacements and each slab's far face, which DFT holds as they are. r²SCAN+rVV10 in our DFT code (PAW, 480 eV, dipole correction) relaxed up to 6 Å on each side of the interface, and the same atoms of each slab alone, for up to three pairs of endings. The values are those of the pair with the highest work of separation less the cost of its two cuts, which is the potential's less what the bare slabs gain in DFT. Band edges are those of the unstrained bulk crystals in HSE06, plus any spin–orbit shift from r²SCAN in VASP, lined up by the atoms' potentials in each slab's middle, and followed to the interface along any field there.", "check_against_measurements": {"summary": "The barriers were compared with published measurements on 249 pairs, whatever face was measured and with a pair's two barriers related by its measured gap, and were 0.45 eV off for electrons and 0.53 for holes (root mean square), with the largest misses on wide gaps. Their differences between two substrates under one metal beat predicting none, though for electrons only narrowly without the gaps of over 5 eV, but those between two metals on one substrate didn't: they were 0.44 eV off against 0.38, though 70% of those measured at 0.2 eV or more had the right sign. The works were compared with those of 62 pairs, mostly from liquid drops on ceramics or glass and then raised by 28% (the median by which the solid metals' calculated surface energies exceed their liquids' measured surface tensions), and were 0.76 J/m² too high on average, most of all on nitrides, SiC and diamond, and their differences were worse than predicting none (1.04 against 0.54 J/m²). The dipole is unchecked. Where two metals' barriers were calculated to differ by 0.65 eV or more, the measured difference was typically a third of that, so a ranking of metals is the calculation's, and may not hold in real contacts. The 25 electron barriers that were calculated at 0.6 eV or less, with 1.5 eV or more for holes, were 0.5 eV too low on average. About a fifth of the library was added after this comparison: most of its magnets, ordered alloys and semimetals, every crystal of over 24 atoms, and those with Pr, Nd or a noble gas. Eleven electron barriers with those metals, seven of them Cr's, were then 0.77 eV off, or 0.43 without Cr on BN, which was 2.2 eV too low. Three more were stopped unfinished.", "properties": {"electron barrier": {"bar": "missed, with an error in a change of substrate of 0.63 eV, against a bar of 0.40 and 1.31 for predicting no change", "least_change_taken_as_resolved": "0.65 eV"}, "hole barrier": {"bar": "missed, with an error in a change of substrate of 0.80 eV, against a bar of 0.40 and 1.71 for predicting no change", "least_change_taken_as_resolved": "0.8 eV"}}, "failed": {"a barrier's change between two metals on one substrate": "an error of 0.44 eV, against a bar of 0.40 and 0.38 for predicting no change", "work of separation": "an error in a change of 1.04 J/m², against a bar of 0.45 and 0.54 for predicting no change"}}, "known_limit": "Against measurements of liquid metals on crystals with a gap, this method's works of separation did worse than predicting no change. They are those of ideal, clean faces, and can be many times the measured ones, above all on diamond, SiC and nitrides. Where our DFT code holds a lanthanide's 4f shell in the core, it uses pslibrary's PAW files with an added f projector. That projector was set by agreement with VASP, so a repeat in VASP isn't wholly independent.", "warnings": ["The 4f electrons of Ho are held in the core, as for a trivalent atom, by pslibrary's PAW files with an added f projector that was set by agreement with VASP.", "Nothing tests how far the two crystals would react in time, or whether this interface could be grown. Other faces, endings or oxygen contents can give very different values."], "caution": "Some of these results are doubtful; see the notes after them.", "substrate": {"formula": "Si3N4", "space_group": "P6_3/m", "lattice_lengths_A": [7.597, 7.597, 2.903], "face": "(10-10)", "cells_in_the_ending": 1, "outer_planes_before_relaxing": "Si, N₃ at 0.6 Å, Si at 1.1 Å, Si at 1.5 Å", "on_the_relaxed_bare_face": "each element's outermost atom lies at a depth of 0.0 Å for N and 0.1 Å for Si", "hse06_gap_eV": 5.79, "r2scan_rvv10_gap_without_spin_orbit_coupling_eV": 4.97, "spin_orbit_coupling_included": false, "bare_ionisation_energy_eV": 7.52, "bare_electron_affinity_eV": 1.73}, "film": {"formula": "HoTl", "space_group": "Pm-3m", "lattice_lengths_A": [3.731, 3.731, 3.731], "face": "(100)", "cells_in_the_ending": 1, "outer_planes_before_relaxing": "Ho, Tl at 1.9 Å", "on_the_relaxed_bare_face": "each element's outermost atom lies at a depth of 0.0 Å for Ho and 1.6 Å for Tl", "note": "The lattice lengths are the unstrained crystal's, and the bare levels the strained film's.", "bare_work_function_eV": 3.4}, "fit": "6 cells of HoTl(100) on 4 of Si₃N₄(10-10), with [010] along [1-210], in 88.2 Å² and 216 atoms; the film is strained by +3.7% and +1.8% in the plane and −4.8% along its normal", "values": {"electron_barrier_eV": 2.97, "hole_barrier_eV": 2.82, "work_of_separation_J_per_m2": 3.38, "shortest_distance_across_A": 2.18, "interface_dipole_eV": -1.3}, "standard_errors": {}, "definitions": {"electron_barrier_eV": "The substrate's conduction edge less the Fermi level.", "hole_barrier_eV": "The Fermi level less the substrate's valence edge.", "work_of_separation_J_per_m2": "The energy to part the interface into two relaxed slabs, with the film still strained.", "shortest_distance_across_A": "The shortest distance between an atom of the substrate and one of the film.", "interface_dipole_eV": "How far joining raises the film's levels against the substrate's, from where a common vacuum level puts them."}, "search": ["the learned potential PET-MAD, with D3's dispersion, relaxed 32 placings of 2 pairs of endings, and has a work of separation of 3.36 J/m² for this one", "Si₃N₄ ends, before relaxing and in one cell of its face, in Si, N₃ at 0.6 Å, Si at 1.1 Å, Si at 1.5 Å", "HoTl ends, before relaxing and in one cell of its face, in Ho, Tl at 1.9 Å", "the potential has no spin, and was given Y in place of Ho"], "other_endings": [], "bonding": "shortest distance across 2.18 Å (Ho–N, the film's atom first); contacts within 1.17 times their covalent radii and 0.7 Å of both atoms' shortest: Ho–N 11.3 per nm² at 2.18–2.66 Å, Ho–Si 7.9 per nm² at 2.76–2.99 Å", "structure": {"cell_A": [[0.0, 7.597, 0.0], [-11.611, 0.0, 0.0], [0.0, 0.0, 46.08]], "symbols": "Si N N N Si Si N N Si Si N N N Si Si N N N Si Si N N Si Si N N N Si Si N N N Si Si N N Si Si N N N Si Si N N N Si Si N N Si Si N N N Si Si N N N Si Si N N Si Si N N N Si Si N N N Si Si N N Si Si N N N Si Si N N N Si Si N N Si Si N N N Si Si N N N Si Si N N Si Si N N N Si Si N N N Si Si N N Si Si N N N Si Si N N N Si Si N N Si Si N N N Si Si N N N Si Si N N Si Si N N N Si Si N N N Si Si N N Si Si N N N Si Tl Ho Tl Ho Tl Ho Tl Ho Tl Ho Tl Ho Tl Ho Tl Ho Tl Ho Tl Ho Tl Ho Tl Ho Tl Ho Tl Ho Tl Ho Tl Ho Tl Ho Tl Ho Tl Ho Tl Ho Tl Ho Tl Ho Tl Ho Tl Ho", "substrate_atoms": 168, "positions_from_the_learned_potential_A": [[-7.98, 7.37, 6.99], [-6.53, 3.79, 6.82], [-6.53, 6.57, 6.93], [-7.98, 1.39, 7.12], [-6.53, 2.33, 7.52], [-6.53, 5.01, 7.89], [-7.98, 5.27, 8.84], [-6.53, 2.35, 9.28], [-7.98, 2.41, 10.22], [-7.98, 5.4, 10.58], [-6.53, 6.23, 11.02], [-7.98, 1.01, 11.24], [-7.98, 3.8, 11.24], [-6.53, 0.22, 11.73], [-7.98, 3.58, 12.97], [-6.53, 7.6, 13.45], [-6.53, 2.78, 13.47], [-7.98, 5.17, 13.67], [-6.53, 6.0, 14.12], [-6.53, 1.38, 14.49], [-7.98, 1.41, 15.44], [-6.53, 6.19, 15.84], [-7.98, 6.22, 16.79], [-7.98, 1.59, 17.16], [-6.53, 2.43, 17.61], [-7.98, 4.82, 17.81], [-7.98, 0.0, 17.83], [-6.53, 4.01, 18.31], [-7.98, 7.38, 19.55], [-6.53, 3.83, 20.04], [-6.53, 6.59, 20.11], [-7.98, 1.39, 20.18], [-6.53, 2.22, 20.62], [-6.52, 5.18, 21.14], [-7.99, 5.21, 22.1], [-6.53, 2.37, 22.34], [-8.0, 2.31, 23.22], [-8.01, 5.1, 23.83], [-6.55, 5.88, 24.49], [-7.99, 0.78, 24.07], [-7.99, 3.52, 24.42], [-6.52, 0.06, 24.66], [-5.08, 7.37, 6.99], [-3.63, 3.79, 6.82], [-3.63, 6.57, 6.93], [-5.08, 1.39, 7.12], [-3.63, 2.33, 7.52], [-3.63, 5.01, 7.89], [-5.08, 5.27, 8.84], [-3.63, 2.35, 9.28], [-5.08, 2.41, 10.22], [-5.08, 5.4, 10.58], [-3.63, 6.23, 11.02], [-5.08, 1.01, 11.24], [-5.08, 3.8, 11.24], [-3.63, 0.22, 11.73], [-5.08, 3.58, 12.97], [-3.63, 7.6, 13.45], [-3.63, 2.78, 13.47], [-5.08, 5.17, 13.67], [-3.63, 6.0, 14.12], [-3.63, 1.38, 14.49], [-5.08, 1.41, 15.44], [-3.63, 6.19, 15.84], [-5.08, 6.22, 16.79], [-5.08, 1.59, 17.16], [-3.63, 2.43, 17.61], [-5.08, 4.82, 17.81], [-5.08, 0.0, 17.83], [-3.63, 4.01, 18.31], [-5.08, 7.38, 19.55], [-3.63, 3.83, 20.04], [-3.63, 6.59, 20.11], [-5.08, 1.39, 20.18], [-3.63, 2.22, 20.62], [-3.64, 5.18, 21.14], [-5.08, 5.16, 22.16], [-3.63, 2.37, 22.34], [-5.08, 2.28, 23.26], [-5.08, 5.03, 23.93], [-3.6, 5.88, 24.5], [-5.08, 0.7, 23.96], [-5.08, 3.4, 24.58], [-3.63, 0.06, 24.65], [-2.18, 7.37, 6.99], [-0.72, 3.79, 6.82], [-0.73, 6.57, 6.93], [-2.18, 1.39, 7.12], [-0.73, 2.33, 7.52], [-0.73, 5.01, 7.89], [-2.18, 5.27, 8.84], [-0.73, 2.35, 9.28], [-2.18, 2.41, 10.22], [-2.18, 5.4, 10.58], [-0.73, 6.23, 11.02], [-2.18, 1.01, 11.24], [-2.18, 3.8, 11.24], [-0.73, 0.22, 11.73], [-2.18, 3.58, 12.97], [-0.73, 7.6, 13.45], [-0.73, 2.78, 13.47], [-2.18, 5.17, 13.67], [-0.73, 6.0, 14.12], [-0.73, 1.38, 14.49], [-2.18, 1.41, 15.44], [-0.73, 6.19, 15.84], [-2.18, 6.22, 16.79], [-2.18, 1.59, 17.16], [-0.73, 2.43, 17.61], [-2.18, 4.82, 17.81], [-2.18, 0.0, 17.83], [-0.73, 4.01, 18.31], [-2.18, 7.38, 19.55], [-0.73, 3.83, 20.03], [-0.73, 6.59, 20.09], [-2.18, 1.39, 20.18], [-0.72, 2.21, 20.6], [-0.73, 5.18, 21.1], [-2.17, 5.21, 22.1], [-0.71, 2.35, 22.32], [-2.16, 2.31, 23.22], [-2.15, 5.1, 23.84], [-0.69, 5.95, 24.4], [-2.17, 0.77, 24.05], [-2.17, 3.51, 24.42], [-0.74, 0.08, 24.77], [-10.89, 7.37, 6.99], [-9.43, 3.79, 6.82], [-9.44, 6.57, 6.93], [-10.89, 1.39, 7.12], [-9.43, 2.33, 7.52], [-9.43, 5.01, 7.89], [-10.88, 5.27, 8.84], [-9.43, 2.35, 9.28], [-10.88, 2.41, 10.22], [-10.89, 5.4, 10.58], [-9.44, 6.23, 11.02], [-10.89, 1.01, 11.24], [-10.89, 3.8, 11.24], [-9.43, 0.22, 11.73], [-10.89, 3.58, 12.97], [-9.43, 7.6, 13.45], [-9.43, 2.78, 13.47], [-10.89, 5.17, 13.67], [-9.43, 6.0, 14.12], [-9.43, 1.38, 14.49], [-10.89, 1.41, 15.44], [-9.43, 6.19, 15.84], [-10.89, 6.22, 16.79], [-10.89, 1.59, 17.16], [-9.43, 2.43, 17.61], [-10.89, 4.82, 17.81], [-10.89, 0.0, 17.83], [-9.43, 4.01, 18.31], [-10.89, 7.38, 19.55], [-9.43, 3.83, 20.02], [-9.43, 6.59, 20.09], [-10.88, 1.39, 20.17], [-9.43, 2.21, 20.61], [-9.43, 5.18, 21.09], [-10.88, 5.2, 22.05], [-9.45, 2.35, 22.32], [-10.88, 2.35, 23.25], [-10.88, 5.12, 23.77], [-9.47, 5.96, 24.4], [-10.89, 0.88, 24.22], [-10.89, 3.57, 24.43], [-9.41, 0.08, 24.78], [-5.07, 4.4, 39.26], [-7.01, 2.5, 37.62], [-5.06, 4.41, 35.81], [-7.0, 2.5, 33.95], [-5.07, 4.4, 32.18], [-7.01, 2.53, 30.25], [-5.08, 4.39, 28.34], [-6.9, 2.7, 26.15], [-1.2, 4.4, 39.26], [-3.14, 2.5, 37.62], [-1.19, 4.41, 35.81], [-3.13, 2.5, 33.95], [-1.2, 4.4, 32.18], [-3.14, 2.53, 30.25], [-1.18, 4.17, 28.28], [-3.28, 2.72, 26.14], [-8.94, 4.4, 39.26], [-10.88, 2.5, 37.62], [-8.93, 4.41, 35.81], [-10.88, 2.5, 33.95], [-8.94, 4.4, 32.18], [-10.88, 2.59, 30.4], [-8.98, 4.16, 28.28], [-10.89, 2.37, 26.31], [-5.07, 0.6, 39.26], [-7.01, 6.3, 37.62], [-5.06, 0.61, 35.81], [-7.0, 6.3, 33.95], [-5.07, 0.6, 32.18], [-7.04, 6.25, 30.42], [-5.08, 0.66, 28.56], [-7.15, 6.37, 27.03], [-1.2, 0.6, 39.26], [-3.14, 6.3, 37.62], [-1.19, 0.61, 35.81], [-3.13, 6.3, 33.95], [-1.2, 0.6, 32.18], [-3.12, 6.25, 30.42], [-1.09, 0.67, 28.61], [-3.01, 6.38, 27.03], [-8.94, 0.6, 39.26], [-10.88, 6.3, 37.62], [-8.93, 0.61, 35.81], [-10.88, 6.3, 33.95], [-8.94, 0.6, 32.18], [-10.88, 6.23, 30.32], [-9.06, 0.67, 28.61], [-10.88, 6.1, 26.74]], "relaxed_positions_A": [[-7.98, 7.37, 6.99], [-6.53, 3.79, 6.82], [-6.53, 6.57, 6.93], [-7.98, 1.39, 7.12], [-6.53, 2.33, 7.52], [-6.53, 5.01, 7.89], [-7.98, 5.27, 8.84], [-6.53, 2.35, 9.28], [-7.98, 2.41, 10.22], [-7.98, 5.4, 10.58], [-6.53, 6.23, 11.02], [-7.98, 1.01, 11.24], [-7.98, 3.8, 11.24], [-6.53, 0.22, 11.73], [-7.98, 3.58, 12.97], [-6.53, 7.6, 13.45], [-6.53, 2.78, 13.47], [-7.98, 5.17, 13.67], [-6.53, 6.0, 14.12], [-6.53, 1.38, 14.49], [-7.98, 1.41, 15.44], [-6.53, 6.19, 15.84], [-7.98, 6.22, 16.79], [-7.98, 1.59, 17.16], [-6.53, 2.43, 17.61], [-7.98, 4.82, 17.81], [-7.98, 0.0, 17.83], [-6.53, 4.01, 18.31], [-7.98, 7.38, 19.55], [-6.53, 3.84, 20.03], [-6.53, 6.59, 20.1], [-7.98, 1.4, 20.16], [-6.53, 2.22, 20.62], [-6.52, 5.18, 21.15], [-7.99, 5.21, 22.11], [-6.53, 2.35, 22.32], [-8.0, 2.28, 23.22], [-8.01, 5.09, 23.87], [-6.55, 5.86, 24.51], [-7.99, 0.74, 24.04], [-7.98, 3.49, 24.41], [-6.52, 0.05, 24.74], [-5.08, 7.37, 6.99], [-3.63, 3.79, 6.82], [-3.63, 6.57, 6.93], [-5.08, 1.39, 7.12], [-3.63, 2.33, 7.52], [-3.63, 5.01, 7.89], [-5.08, 5.27, 8.84], [-3.63, 2.35, 9.28], [-5.08, 2.41, 10.22], [-5.08, 5.4, 10.58], [-3.63, 6.23, 11.02], [-5.08, 1.01, 11.24], [-5.08, 3.8, 11.24], [-3.63, 0.22, 11.73], [-5.08, 3.58, 12.97], [-3.63, 7.6, 13.45], [-3.63, 2.78, 13.47], [-5.08, 5.17, 13.67], [-3.63, 6.0, 14.12], [-3.63, 1.38, 14.49], [-5.08, 1.41, 15.44], [-3.63, 6.19, 15.84], [-5.08, 6.22, 16.79], [-5.08, 1.59, 17.16], [-3.63, 2.43, 17.61], [-5.08, 4.82, 17.81], [-5.08, 0.0, 17.83], [-3.63, 4.01, 18.31], [-5.08, 7.38, 19.55], [-3.63, 3.84, 20.03], [-3.63, 6.59, 20.1], [-5.08, 1.4, 20.15], [-3.63, 2.22, 20.62], [-3.63, 5.18, 21.15], [-5.08, 5.15, 22.17], [-3.63, 2.35, 22.32], [-5.08, 2.23, 23.25], [-5.08, 5.0, 23.95], [-3.61, 5.86, 24.51], [-5.08, 0.63, 23.94], [-5.08, 3.36, 24.56], [-3.64, 0.05, 24.74], [-2.18, 7.37, 6.99], [-0.72, 3.79, 6.82], [-0.73, 6.57, 6.93], [-2.18, 1.39, 7.12], [-0.73, 2.33, 7.52], [-0.73, 5.01, 7.89], [-2.18, 5.27, 8.84], [-0.73, 2.35, 9.28], [-2.18, 2.41, 10.22], [-2.18, 5.4, 10.58], [-0.73, 6.23, 11.02], [-2.18, 1.01, 11.24], [-2.18, 3.8, 11.24], [-0.73, 0.22, 11.73], [-2.18, 3.58, 12.97], [-0.73, 7.6, 13.45], [-0.73, 2.78, 13.47], [-2.18, 5.17, 13.67], [-0.73, 6.0, 14.12], [-0.73, 1.38, 14.49], [-2.18, 1.41, 15.44], [-0.73, 6.19, 15.84], [-2.18, 6.22, 16.79], [-2.18, 1.59, 17.16], [-0.73, 2.43, 17.61], [-2.18, 4.82, 17.81], [-2.18, 0.0, 17.83], [-0.73, 4.01, 18.31], [-2.18, 7.38, 19.55], [-0.73, 3.83, 20.02], [-0.73, 6.59, 20.08], [-2.18, 1.4, 20.16], [-0.72, 2.22, 20.61], [-0.73, 5.18, 21.11], [-2.17, 5.21, 22.11], [-0.72, 2.38, 22.31], [-2.16, 2.28, 23.22], [-2.15, 5.09, 23.87], [-0.69, 5.95, 24.44], [-2.17, 0.74, 24.04], [-2.18, 3.49, 24.41], [-0.71, 0.1, 24.82], [-10.89, 7.37, 6.99], [-9.43, 3.79, 6.82], [-9.44, 6.57, 6.93], [-10.89, 1.39, 7.12], [-9.43, 2.33, 7.52], [-9.43, 5.01, 7.89], [-10.88, 5.27, 8.84], [-9.43, 2.35, 9.28], [-10.88, 2.41, 10.22], [-10.89, 5.4, 10.58], [-9.44, 6.23, 11.02], [-10.89, 1.01, 11.24], [-10.89, 3.8, 11.24], [-9.43, 0.22, 11.73], [-10.89, 3.58, 12.97], [-9.43, 7.6, 13.45], [-9.43, 2.78, 13.47], [-10.89, 5.17, 13.67], [-9.43, 6.0, 14.12], [-9.43, 1.38, 14.49], [-10.89, 1.41, 15.44], [-9.43, 6.19, 15.84], [-10.89, 6.22, 16.79], [-10.89, 1.59, 17.16], [-9.43, 2.43, 17.61], [-10.89, 4.82, 17.81], [-10.89, 0.0, 17.83], [-9.43, 4.01, 18.31], [-10.89, 7.38, 19.55], [-9.43, 3.83, 20.02], [-9.43, 6.59, 20.08], [-10.89, 1.4, 20.15], [-9.44, 2.22, 20.61], [-9.43, 5.19, 21.11], [-10.89, 5.2, 22.07], [-9.44, 2.38, 22.31], [-10.89, 2.36, 23.24], [-10.89, 5.11, 23.8], [-9.47, 5.95, 24.44], [-10.89, 0.85, 24.08], [-10.89, 3.55, 24.46], [-9.45, 0.1, 24.82], [-5.08, 4.28, 39.25], [-7.02, 2.39, 37.6], [-5.07, 4.29, 35.8], [-7.02, 2.39, 33.94], [-5.08, 4.29, 32.16], [-7.0, 2.4, 30.28], [-5.08, 4.13, 28.35], [-6.9, 2.64, 26.1], [-1.21, 4.28, 39.25], [-3.15, 2.39, 37.6], [-1.2, 4.29, 35.8], [-3.14, 2.39, 33.94], [-1.21, 4.29, 32.16], [-3.16, 2.39, 30.28], [-1.26, 4.03, 28.25], [-3.26, 2.64, 26.1], [-8.95, 4.28, 39.25], [-10.89, 2.39, 37.6], [-8.94, 4.29, 35.8], [-10.89, 2.39, 33.94], [-8.95, 4.29, 32.16], [-10.88, 2.47, 30.31], [-8.9, 4.03, 28.25], [-10.89, 2.19, 26.31], [-5.08, 0.49, 39.25], [-7.02, 6.19, 37.6], [-5.07, 0.49, 35.8], [-7.02, 6.19, 33.94], [-5.08, 0.49, 32.16], [-7.03, 6.09, 30.42], [-5.08, 0.54, 28.62], [-6.98, 6.22, 27.06], [-1.21, 0.49, 39.25], [-3.15, 6.19, 37.6], [-1.2, 0.49, 35.8], [-3.14, 6.19, 33.94], [-1.21, 0.49, 32.16], [-3.13, 6.09, 30.42], [-1.18, 0.49, 28.6], [-3.18, 6.23, 27.06], [-8.95, 0.49, 39.25], [-10.89, 6.19, 37.6], [-8.94, 0.49, 35.8], [-10.89, 6.19, 33.94], [-8.95, 0.49, 32.16], [-10.88, 6.15, 30.26], [-8.98, 0.5, 28.6], [-10.89, 5.9, 26.69]], "largest_force_eV_per_A": 0.057}, "notes_on_the_results": {"warnings": ["Alone, the slab of Si₃N₄ has states deep in its gap, as a face that isn't fully reconstructed does. Its bare levels, the dipole and the work may therefore be far from a real surface's, and so may the line-up where the crystals hardly bond."]}, "run_times": ["structure search with the learned potential PET-MAD and D3 (216 atoms): 584 s on 16 vCPUs (AMD EPYC).", "r²SCAN+rVV10 potentials and edges of a bulk crystal in our DFT code (14 atoms): 7 s on 16 vCPUs (AMD EPYC).", "HSE06 band edges of a bulk crystal in our DFT code (14 atoms): 12 s on 16 vCPUs (AMD EPYC).", "r²SCAN+rVV10 relaxation of a slab in our DFT code, 2 runs (168 to 216 atoms): 224 to 1,841 s each on 16 vCPUs (Intel Xeon).", "r²SCAN+rVV10 single point of a slab in our DFT code, 2 runs (168 to 216 atoms): 101 to 571 s each on 16 vCPUs (AMD EPYC, Intel Xeon).", "r²SCAN+rVV10 relaxation of a slab in our DFT code (48 atoms): 289 s on 16 vCPUs (Intel Xeon).", "r²SCAN+rVV10 single point of a slab in our DFT code (48 atoms): 270 s on 16 vCPUs (Intel Xeon)."]}